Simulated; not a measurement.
{"reaction": "CoCl2 + SiH2Cl2 → CoH(SiHCl2)Cl2", "what": "Oxidative addition in the gas: the metal inserts into the Si–H bond of SiH2Cl2.", "about": "One reaction of two uncharged molecules in the gas. The first is a precursor for atomic layer or chemical vapour deposition, a fragment of one or the product of its earlier exchanges, and the other a co-reactant, etchant, by-product or radical that it may meet. Such reactions run where doses overlap, and are only analogues of those on a surface. The reaction was listed by rule, so the same pair may react faster in another way, and its molecules may never have been made. Each is taken as a monomer, though some, such as BH3 and many of Al's, dimerise. Formulas show which atoms are joined, and no multiple bonds.", "method": {"program": "PySCF 2.15.1, in Gaussian basis sets with density fitting. Elements beyond Kr have scalar-relativistic core potentials, and lighter ones no relativity.", "search": "The learned potential OrbMol-v2 searched each molecule's shapes, conformers and spins. It sought the path from random guesses with the bonds half made, and by drawing the free molecules together, and followed each saddle down on both sides. Isomers of one complex are taken to interconvert freely.", "structures": "The lowest few forms of each molecule and the lowest path's saddles were relaxed in ωB97X-D3(BJ), in def2-TZVP with def2-SVP on C and H. So were that path's intermediates, and the reactants' complex and the deepest one where the potential binds them by over 34 kJ/mol, in one whole spin. That functional also gave the harmonic vibrations (by finite differences), the dipoles, the Mayer bond orders and the Hirshfeld charges, whose free atoms are spherical, spin-restricted Hartree–Fock ones.", "energies": "Single points on those structures in def2-TZVPD, with no counterpoise correction. ωB97M-V is the main method, and each molecule has the spin that is lowest in it. Open shells are unrestricted, and so is a singlet saddle, pair's complex or molecule with a partly filled d shell, where ωB97X-D3(BJ) finds that lower. Those states were tested for stability only in that functional, from which the others start. The d⁰ molecules of Cr, Ru and Os were tested too, unless a doubt says otherwise, but are taken as open shells only where all four functionals prefer that by 8 kJ/mol or more, since exact exchange favours it. Other singlet molecules are restricted and untested. r²SCAN has no exact exchange, and usually puts barriers too low. Spin–orbit coupling is left out, but for the levels of free O, OH and halogen atoms, which are from separate first-order PBE0 runs in our DFT code.", "CCSD(T)": "On restricted Hartree–Fock orbitals with a frozen core, in def2-TZVPP, plus MP2's change on going to def2-QZVPP. It isn't extrapolated to a complete basis. Transition metals' outer s and p shells, and the d shells of Ga to Br and In to I, are correlated in these valence bases with no counterpoise correction, which overbinds their saddles and complexes (by up to 26 kJ/mol, or 39%, in a few tests in MP2).", "thermal_terms": "Ideal gases at 1 bar, of rigid rotors with unscaled harmonic vibrations, each in one conformer. The entropy of modes under about 100 cm⁻¹ is damped by Grimme's formula. All the methods share these terms."}, "known_errors": ["Against measurements on small molecules, ωB97M-V missed three of our five marks. Its reaction enthalpies are off by 7 kJ/mol on average (8%) in 27 cases with no transition metal, which passed, and by 20 (24%) in 14 with one, which missed. Its 16 rates of abstraction are off threefold on average, which passed. Its 12 other rates are off twentyfold, and their changes between like cases by 106%, which missed. The worst are its only two of transition metals: Ti(NMe2)4 with NH3 is ten million times too slow, for no known reason, and Fe(CO)4 with H2, which changes spin, 20,000 times too fast. Its 20 activation energies are off by 7 kJ/mol (42%), which missed. In that order CCSD(T), which lacks that Ti case, is off by 6%, 16%, elevenfold, eightfold and 21%. Four more cases have no calculated rate. Nearly all the rates are of silanes and germanes, and none is of Mo, W, Ru, Rh or Ir, nor of an exchange between centres, a silylation, an addition to an oxo or a transfer of O.", "In 47 random cases with a rate, most of them small, a separate search from other random starts gave one over ten times higher in 1 (2%), by 300,000 times, and over ten times lower in 2.", "DFT refines only the potential's lowest saddle for a stage, unless that fails. "], "molecules": {"CoCl2": {"spin": "quartet", "charges_e": ["Co +0.44"], "dipole_D": 0.0, "symmetry_number": 2}, "SiH2Cl2": {"spin": "singlet", "reacting_bonds": ["Si–H 1.47 Å, order 0.94"], "charges_e": ["Si +0.35"], "dipole_D": 1.23, "symmetry_number": 2}, "CoH(SiHCl2)Cl2": {"spin": "quartet", "reacting_bonds": ["Co–Si 3.47 Å, order 0.02", "Co–H 1.45 Å, order 0.83"], "charges_e": ["Co +0.25"], "dipole_D": 1.67, "symmetry_number": 1}}, "the_parted_bond_in_the_product": "Si–H 4.42 Å, order 0.00", "reaction_enthalpy_at_298_K_kJ_mol": {"ωB97M-V": 235.7, "PW6B95-D3(BJ)": 217.1, "PBE0-D3(BJ)": 206.5, "r²SCAN-D4": 164.6, "CCSD(T)": 215.0, "range": "71.1 kJ/mol, 34% of their mean size", "signs": "agree"}, "of_which_zero_point_kJ_mol": -6.2, "reaction_entropy_at_298_K_J_mol_K": -122.3, "ωB97M-V_reaction_free_energy_at_1_bar_kJ_mol": {"100 °C": 281.8, "200 °C": 294.5, "300 °C": 306.9, "400 °C": 319.2}, "paths": [{"whole_spin": "quartet", "tries": 240, "path": "The lowest found, which DFT didn't confirm whole, so it has no rate. A lower one may exist.", "stages": [{"no_saddle_in_DFT": "The potential has one between the reactants' complex and the product. DFT converged one from it, but its descents didn't reach those minima.", "electronic_energy_of_the_potentials_saddle_over_the_free_reactants_kJ_mol": {"ωB97M-V": 266.3, "PW6B95-D3(BJ)": 243.0, "PBE0-D3(BJ)": 229.4, "r²SCAN-D4": 171.4, "range": "94.9 kJ/mol, 42% of their mean size", "signs": "agree"}}], "lowest_complexes_found": [{"what": "the reactants' complex", "enthalpy_over_the_free_reactants_at_298_K_kJ_mol": {"ωB97M-V": -37.2, "PW6B95-D3(BJ)": -39.0, "PBE0-D3(BJ)": -40.7, "r²SCAN-D4": -36.7, "range": "4.0 kJ/mol, 10% of their mean size", "signs": "agree"}, "entropy_at_298_K_J_mol_K": -132.7, "parting": ["Si–H 1.47 Å, order 0.95"], "forming": ["Co–Si 3.54 Å, order 0.00", "Co–H 3.76 Å, order 0.00"], "other_bonds_between_the_two": ["Co–Cl 2.45 Å, order 0.38"], "charge_on_the_first_reactants_atoms_e": -0.16, "spin_on_them": 2.94}]}], "doubts": ["Some of these results are doubtful; see the notes after them."], "notes_on_the_results": {"doubts": ["In ωB97X-D3(BJ) CoH(SiHCl2)Cl2 has a quartet form at least 274 kJ/mol lower, in which a new Si–H bond has formed and a ligand has left the Co, so it may not last."]}, "run_times": ["search over shapes, conformers and spins, with the learned potential OrbMol-v2, 3 runs (3 to 8 atoms): 10 to 44 s each on 4 vCPUs (AMD EPYC, Intel Xeon).", "ωB97X-D3(BJ) relaxations and vibrations, and single points in four functionals, in PySCF, 3 runs (3 to 8 atoms): 1,022 to 13,016 s each on 16 vCPUs (AMD EPYC).", "ωB97X-D3(BJ) relaxations and vibrations, and single points in four functionals, in PySCF (5 atoms): 66 s on 4 vCPUs (AMD EPYC).", "search for a reaction's path, with the learned potential OrbMol-v2, 2 runs (8 atoms): 177 to 404 s each on 16 vCPUs (AMD EPYC, Intel Xeon).", "ωB97X-D3(BJ) saddle search and vibrations, and single points in four functionals, in PySCF (8 atoms): 8,567 s on 8 vCPUs (AMD EPYC).", "ωB97X-D3(BJ) relaxation of a complex, its vibrations, and single points in four functionals, in PySCF (8 atoms): 1,520 s on 8 vCPUs (AMD EPYC).", "CCSD(T) in a triple-zeta basis, and MP2 in that and a quadruple-zeta one, in PySCF (3 atoms): 379 s on 8 vCPUs (AMD EPYC).", "CCSD(T) in a triple-zeta basis, and MP2 in that and a quadruple-zeta one, in PySCF (5 atoms): 63 s on 4 vCPUs (AMD EPYC).", "CCSD(T) in a triple-zeta basis, and MP2 in that and a quadruple-zeta one, in PySCF (8 atoms): 9,740 s on 16 vCPUs (AMD EPYC)."]}